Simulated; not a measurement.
{"material": "amorphous Si₇₀Y₂₄Ta₆ oxide", "family": "silicate, aluminate and oxynitride glasses", "design": {"Al": 0, "Mg": 0, "Sr": 0, "La": 0, "Y": 24, "Sc": 0, "Ta": 6, "Ti": 0, "nitrogen": 0}, "nominal_atomic_percent": {"Si": 24.05, "Y": 8.25, "Ta": 2.06, "O": 65.64}, "method": "One small cell of this glass, which a learned potential quenched from the melt. r²SCAN in the DFT code relaxed the atoms without spin, in a cell whose volume the potential had set, and HSE06 was run on the result. A gap lies between a cell's highest filled and lowest empty levels at Γ, so tail and defect states count. The formation energy is from the elements' crystals and O₂ and N₂ molecules, with no correction. The quench is many orders of magnitude faster than any real melt's, and the glass has no hydrogen or pores, so a deposited film may be denser or lighter. This composition may crystallise or unmix when it is really melted.", "check_against_measurements": "None of these values has been checked against measurements.", "atoms_in_the_cell": {"O": 52, "Si": 19, "Ta": 2, "Y": 6}, "shows_crystalline_order": false, "formation_energy_ev_per_atom": -3.103, "r2scan_gap_ev": 4.404, "hse06_gap_ev": 5.588, "relaxation": {"converged": true, "steps": 9, "energy_change_ev": -0.119, "largest_force_left_ev_per_angstrom": 0.057}, "structure_from_the_learned_potential": {"cubic_cell_side_angstrom": 10.476, "positions_angstrom": {"O": [[5.465, 1.366, 7.146], [4.779, 0.226, 3.809], [9.924, 4.174, 10.188], [8.123, 8.827, 2.3], [4.841, 7.35, 7.017], [3.066, 2.287, 4.099], [9.121, 4.278, 6.756], [4.943, 8.21, 4.575], [0.21, 2.66, 8.12], [9.486, 1.823, 5.863], [6.725, 9.0, 6.358], [6.656, 1.589, 0.066], [9.304, 1.648, 10.127], [3.056, 7.345, 8.953], [2.095, 8.137, 1.279], [0.037, 1.891, 3.368], [9.285, 8.515, 4.75], [1.343, 4.531, 2.838], [2.705, 9.145, 3.632], [7.539, 5.749, 8.251], [2.123, 6.887, 6.512], [0.542, 9.516, 6.671], [6.411, 3.914, 6.662], [1.755, 0.251, 8.75], [1.379, 2.386, 0.006], [6.8, 6.47, 5.337], [7.76, 0.43, 8.347], [5.556, 2.57, 4.703], [4.826, 8.726, 2.008], [0.193, 9.474, 2.723], [3.197, 9.272, 7.134], [9.092, 7.784, 7.452], [2.557, 0.557, 1.475], [5.813, 4.076, 0.477], [9.856, 5.899, 1.764], [5.053, 6.654, 0.035], [9.764, 5.606, 4.37], [2.223, 1.072, 6.268], [9.328, 6.742, 9.879], [8.148, 3.051, 3.878], [3.764, 3.266, 6.42], [4.332, 10.021, 9.81], [7.185, 8.207, 9.332], [3.676, 5.406, 1.536], [1.144, 3.416, 5.816], [1.37, 5.883, 10.443], [4.95, 2.269, 2.135], [6.417, 5.976, 2.162], [7.723, 3.118, 8.698], [1.08, 7.124, 3.492], [8.593, 0.31, 4.075], [4.112, 2.276, 10.131]], "Si": [[1.868, 10.25, 7.182], [10.239, 3.069, 6.638], [8.258, 7.16, 8.693], [10.241, 5.678, 0.188], [5.33, 2.725, 6.334], [7.675, 4.293, 7.605], [0.316, 5.695, 3.114], [4.332, 9.175, 3.455], [9.15, 9.366, 3.382], [4.63, 1.799, 3.653], [5.419, 2.519, 0.583], [0.003, 2.709, 9.734], [2.522, 2.532, 5.689], [1.509, 8.537, 2.763], [7.845, 1.659, 9.395], [9.156, 1.867, 4.177], [3.261, 7.617, 7.345], [5.275, 5.445, 1.144], [5.898, 7.706, 5.775]], "Ta": [[2.954, 0.742, 10.187], [2.989, 6.82, 0.285]], "Y": [[0.101, 7.175, 5.888], [6.604, 8.113, 1.029], [7.631, 5.137, 3.942], [1.631, 2.501, 2.26], [5.713, 9.922, 8.104], [8.785, 9.908, 6.487]]}}, "structure_relaxed_by_dft": {"cubic_cell_side_angstrom": 10.476, "positions_angstrom": {"O": [[5.378, 1.397, 7.236], [4.78, 0.221, 3.908], [9.912, 4.16, 10.176], [8.154, 8.757, 2.304], [4.897, 7.407, 7.029], [3.057, 2.289, 4.126], [9.054, 4.223, 6.752], [4.944, 8.161, 4.542], [0.108, 2.586, 8.119], [9.461, 1.788, 5.817], [6.744, 9.027, 6.297], [6.61, 1.553, 0.094], [9.253, 1.636, 10.175], [3.075, 7.382, 8.941], [2.144, 8.125, 1.245], [0.062, 1.91, 3.344], [9.32, 8.562, 4.745], [1.35, 4.525, 2.836], [2.724, 9.149, 3.608], [7.55, 5.739, 8.285], [2.178, 6.889, 6.512], [0.571, 9.49, 6.649], [6.325, 3.943, 6.757], [1.737, 0.221, 8.75], [1.338, 2.35, 10.474], [6.826, 6.472, 5.316], [7.73, 0.416, 8.371], [5.555, 2.55, 4.793], [4.878, 8.83, 1.999], [0.21, 9.463, 2.671], [3.227, 9.29, 7.13], [9.101, 7.763, 7.436], [2.564, 0.525, 1.449], [5.863, 4.051, 0.545], [9.864, 5.886, 1.76], [5.061, 6.658, 0.015], [9.806, 5.649, 4.358], [2.207, 1.075, 6.289], [9.347, 6.742, 9.867], [8.182, 3.097, 3.835], [3.708, 3.289, 6.457], [4.318, 10.071, 9.792], [7.196, 8.208, 9.309], [3.683, 5.383, 1.468], [1.095, 3.4, 5.84], [1.373, 5.846, 10.433], [4.966, 2.258, 2.213], [6.416, 6.015, 2.137], [7.698, 3.093, 8.731], [1.116, 7.137, 3.456], [8.587, 0.334, 3.962], [4.073, 2.318, 10.236]], "Si": [[1.877, 10.244, 7.195], [10.177, 3.028, 6.629], [8.267, 7.162, 8.687], [10.236, 5.662, 0.182], [5.273, 2.745, 6.406], [7.639, 4.276, 7.643], [0.354, 5.706, 3.096], [4.353, 9.192, 3.454], [9.175, 9.37, 3.347], [4.631, 1.79, 3.728], [5.407, 2.507, 0.65], [10.43, 2.676, 9.74], [2.487, 2.541, 5.708], [1.538, 8.548, 2.72], [7.805, 1.636, 9.43], [9.158, 1.873, 4.119], [3.305, 7.638, 7.328], [5.292, 5.455, 1.113], [5.928, 7.714, 5.744]], "Ta": [[2.941, 0.763, 10.176], [2.986, 6.789, 0.244]], "Y": [[0.161, 7.225, 5.873], [6.611, 8.127, 1.026], [7.692, 5.2, 3.868], [1.667, 2.51, 2.239], [5.676, 9.9, 8.069], [8.804, 9.897, 6.498]]}}, "run_times": ["a learned potential's quench at 7 K/ps in LAMMPS, 4 melts to a run, 4 runs (399 to 402 atoms): 4,025 to 4,671 s each on 4 vCPUs (AMD EPYC).", "a learned potential's quench of 6 small cells in LAMMPS (79 atoms): 191 s on 4 vCPUs (AMD EPYC).", "r²SCAN relaxation, 6 runs (78 to 79 atoms): 54 to 134 s each on 16 vCPUs (Intel Xeon).", "r²SCAN single point, 6 runs (78 to 79 atoms): 5 to 15 s each on 16 vCPUs (AMD EPYC, Intel Xeon).", "HSE06 single point, 6 runs (78 to 79 atoms): 12 to 33 s each on 16 vCPUs (AMD EPYC, Intel Xeon)."]}